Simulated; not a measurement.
{"series": "Ordered monolayers: R–COOH → RCOO* + H*; bare monoclinic WO₃(001); 1.84 molecules per nm²", "what_changes": "the tail", "about": "These values are gathered from the members' own records, and the series may have further members that aren't given here. A pair of members is compared in the methods that have both. The methods disagree on it if two put it in opposite orders, each by more than any stated margin, and it's otherwise too close to tell if one is within that margin. Signs are counted likewise. A percentage is null where the mean size is within the margin. Agreement between methods doesn't show that they're right.", "quantities": [{"quantity": "the energy of the equation, per molecule, in eV", "methods_and_checks": ["Plane-wave PAW DFT in VASP 6.6.1, at 0 K with no vibrations. rev-vdW-DF2 relaxed the structures, and r²SCAN+rVV10, optB88-vdW and BEEF-vdW are single points on those. These calculations missed our marks against measured monolayers, as their changes of work function are off by 69 to 87%, mostly too negative, and their energies are unchecked. A second, harder search of 55 random layers found a packing over 0.1 eV lower for 3 of them, by up to 0.3 eV (16%). It moved their changes of work function, which depend strongly on the packing, by about 0.14 eV (12%) on average, and by up to 1.6 eV."], "members": [{"member": "R = ethyl", "note": "Protons moved as it relaxed. In each cell the molecules have given none to the face, where by the equation they give 1. The values are of the relaxed structure.", "rev-vdW-DF2": -1.38, "r²SCAN+rVV10": -1.48, "optB88-vdW": -1.54, "BEEF-vdW": -0.98}, {"member": "R = butyl", "note": "Protons moved as it relaxed. In each cell the molecules have given none to the face, where by the equation they give 1. The values are of the relaxed structure.", "rev-vdW-DF2": -1.56, "r²SCAN+rVV10": -1.67, "optB88-vdW": -1.8, "BEEF-vdW": -1.12}, {"member": "R = 1H,1H,2H,2H-perfluorohexyl", "note": "Protons moved as it relaxed. In each cell the molecules have given none to the face, where by the equation they give 1. The values are of the relaxed structure.", "rev-vdW-DF2": -1.67, "r²SCAN+rVV10": -1.88, "optB88-vdW": -2.04, "BEEF-vdW": -1.29}, {"member": "R = pentafluorophenyl", "note": "Protons moved as it relaxed. In each cell the molecules have given none to the face, where by the equation they give 1. The values are of the relaxed structure.", "rev-vdW-DF2": -1.46, "r²SCAN+rVV10": -1.64, "optB88-vdW": -1.69, "BEEF-vdW": -1.04}, {"member": "R = phenyl", "note": "Protons moved as it relaxed. In each cell the molecules have given none to the face, where by the equation they give 1. The values are of the relaxed structure.", "rev-vdW-DF2": -1.39, "r²SCAN+rVV10": -1.53, "optB88-vdW": -1.58, "BEEF-vdW": -0.93}, {"member": "R = benzyl", "note": "Protons moved as it relaxed. In each cell the molecules have given none to the face, where by the equation they give 1. The values are of the relaxed structure.", "rev-vdW-DF2": -1.57, "r²SCAN+rVV10": -1.72, "optB88-vdW": -1.83, "BEEF-vdW": -1.08}, {"member": "R = octyl", "note": "Protons moved as it relaxed. In each cell the molecules have given none to the face, where by the equation they give 1. The values are of the relaxed structure.", "rev-vdW-DF2": -1.79, "r²SCAN+rVV10": -1.88, "optB88-vdW": -2.13, "BEEF-vdW": -1.37}, {"member": "R = 1H,1H,2H,2H-perfluorodecyl", "note": "Protons moved as it relaxed. In each cell the molecules have given none to the face, where by the equation they give 1. The values are of the relaxed structure.", "rev-vdW-DF2": -1.95, "r²SCAN+rVV10": -2.22, "optB88-vdW": -2.51, "BEEF-vdW": -1.64}, {"member": "R = 11-aminoundecyl", "note": "Protons moved as it relaxed. In each cell the molecules have given none to the face, where by the equation they give 1. The values are of the relaxed structure.", "rev-vdW-DF2": -2.12, "r²SCAN+rVV10": -2.25, "optB88-vdW": -2.6, "BEEF-vdW": -1.58}, {"member": "R = 11-hydroxyundecyl", "note": "Protons moved as it relaxed. In each cell the molecules have given none to the face, where by the equation they give 1. The values are of the relaxed structure.", "rev-vdW-DF2": -2.09, "r²SCAN+rVV10": -2.22, "optB88-vdW": -2.55, "BEEF-vdW": -1.6}, {"member": "R = undec-10-enyl", "note": "Protons moved as it relaxed. In each cell the molecules have given none to the face, where by the equation they give 1. The values are of the relaxed structure.", "rev-vdW-DF2": -1.98, "r²SCAN+rVV10": -2.1, "optB88-vdW": -2.41, "BEEF-vdW": -1.52}, {"member": "R = undecyl", "note": "Protons moved as it relaxed. In each cell the molecules have given none to the face, where by the equation they give 1. The values are of the relaxed structure.", "rev-vdW-DF2": -2.01, "r²SCAN+rVV10": -2.12, "optB88-vdW": -2.45, "BEEF-vdW": -1.54}, {"member": "R = biphenyl-4-yl", "note": "Protons moved as it relaxed. In each cell the molecules have given none to the face, where by the equation they give 1. The values are of the relaxed structure.", "rev-vdW-DF2": -1.65, "r²SCAN+rVV10": -1.85, "optB88-vdW": -2.01, "BEEF-vdW": -1.08}, {"member": "R = dodecyl", "note": "Protons moved as it relaxed. In each cell the molecules have given none to the face, where by the equation they give 1. The values are of the relaxed structure.", "rev-vdW-DF2": -2.1, "r²SCAN+rVV10": -2.22, "optB88-vdW": -2.59, "BEEF-vdW": -1.6}, {"member": "R = octadecyl", "note": "Protons moved as it relaxed. In each cell the molecules have given none to the face, where by the equation they give 1. The values are of the relaxed structure.", "rev-vdW-DF2": -2.63, "r²SCAN+rVV10": -2.74, "optB88-vdW": -3.34, "BEEF-vdW": -2.01}], "agreement": {"margin": 0.1, "all methods": {"on_each_member's_sign": {"agree": 15, "disagree": 0}, "on_each_pair's_order": {"agree": 75, "disagree": 0, "too_close_to_tell": 30}}, "r²SCAN+rVV10 against rev-vdW-DF2": {"on_each_member's_sign": {"agree": 15, "disagree": 0}, "on_each_pair's_order": {"agree": 82, "disagree": 0, "too_close_to_tell": 23}, "mean_difference": -0.145, "mean_absolute_difference_as_percent_of_the_mean_size": 7.9, "mean_absolute_difference_in_changes_between_members_as_percent_of_their_mean_size": 13.6}, "optB88-vdW against rev-vdW-DF2": {"on_each_member's_sign": {"agree": 15, "disagree": 0}, "on_each_pair's_order": {"agree": 84, "disagree": 0, "too_close_to_tell": 21}, "mean_difference": -0.381, "mean_absolute_difference_as_percent_of_the_mean_size": 20.9, "mean_absolute_difference_in_changes_between_members_as_percent_of_their_mean_size": 44.4}, "BEEF-vdW against rev-vdW-DF2": {"on_each_member's_sign": {"agree": 15, "disagree": 0}, "on_each_pair's_order": {"agree": 76, "disagree": 0, "too_close_to_tell": 29}, "mean_difference": 0.465, "mean_absolute_difference_as_percent_of_the_mean_size": 25.5, "mean_absolute_difference_in_changes_between_members_as_percent_of_their_mean_size": 22.5}}}, {"quantity": "the change of work function, in eV", "methods_and_checks": ["Plane-wave PAW DFT in VASP 6.6.1, at 0 K with no vibrations. rev-vdW-DF2 relaxed the structures, and r²SCAN+rVV10, optB88-vdW and BEEF-vdW are single points on those. These calculations missed our marks against measured monolayers, as their changes of work function are off by 69 to 87%, mostly too negative, and their energies are unchecked. A second, harder search of 55 random layers found a packing over 0.1 eV lower for 3 of them, by up to 0.3 eV (16%). It moved their changes of work function, which depend strongly on the packing, by about 0.14 eV (12%) on average, and by up to 1.6 eV."], "members": [{"member": "R = ethyl", "note": "Protons moved as it relaxed. In each cell the molecules have given none to the face, where by the equation they give 1. The values are of the relaxed structure.", "rev-vdW-DF2": -1.43, "r²SCAN+rVV10": -1.46, "optB88-vdW": -1.43, "BEEF-vdW": -1.42}, {"member": "R = butyl", "note": "Protons moved as it relaxed. In each cell the molecules have given none to the face, where by the equation they give 1. The values are of the relaxed structure.", "rev-vdW-DF2": -1.41, "r²SCAN+rVV10": -1.44, "optB88-vdW": -1.42, "BEEF-vdW": -1.4}, {"member": "R = 1H,1H,2H,2H-perfluorohexyl", "note": "Protons moved as it relaxed. In each cell the molecules have given none to the face, where by the equation they give 1. The values are of the relaxed structure.", "rev-vdW-DF2": -1.06, "r²SCAN+rVV10": -1.07, "optB88-vdW": -1.07, "BEEF-vdW": -1.06}, {"member": "R = pentafluorophenyl", "note": "Protons moved as it relaxed. In each cell the molecules have given none to the face, where by the equation they give 1. The values are of the relaxed structure.", "rev-vdW-DF2": -0.81, "r²SCAN+rVV10": -0.83, "optB88-vdW": -0.81, "BEEF-vdW": -0.79}, {"member": "R = phenyl", "note": "Protons moved as it relaxed. In each cell the molecules have given none to the face, where by the equation they give 1. The values are of the relaxed structure.", "rev-vdW-DF2": -1.77, "r²SCAN+rVV10": -1.8, "optB88-vdW": -1.78, "BEEF-vdW": -1.75}, {"member": "R = benzyl", "note": "Protons moved as it relaxed. In each cell the molecules have given none to the face, where by the equation they give 1. The values are of the relaxed structure.", "rev-vdW-DF2": -1.28, "r²SCAN+rVV10": -1.29, "optB88-vdW": -1.28, "BEEF-vdW": -1.27}, {"member": "R = octyl", "note": "Protons moved as it relaxed. In each cell the molecules have given none to the face, where by the equation they give 1. The values are of the relaxed structure.", "rev-vdW-DF2": -1.28, "r²SCAN+rVV10": -1.31, "optB88-vdW": -1.29, "BEEF-vdW": -1.28}, {"member": "R = 1H,1H,2H,2H-perfluorodecyl", "note": "Protons moved as it relaxed. In each cell the molecules have given none to the face, where by the equation they give 1. The values are of the relaxed structure.", "rev-vdW-DF2": -1.02, "r²SCAN+rVV10": -1.03, "optB88-vdW": -1.02, "BEEF-vdW": -1.02}, {"member": "R = 11-aminoundecyl", "note": "Protons moved as it relaxed. In each cell the molecules have given none to the face, where by the equation they give 1. The values are of the relaxed structure.", "rev-vdW-DF2": -0.92, "r²SCAN+rVV10": -0.94, "optB88-vdW": -0.92, "BEEF-vdW": -0.92}, {"member": "R = 11-hydroxyundecyl", "note": "Protons moved as it relaxed. In each cell the molecules have given none to the face, where by the equation they give 1. The values are of the relaxed structure.", "rev-vdW-DF2": -1.26, "r²SCAN+rVV10": -1.28, "optB88-vdW": -1.26, "BEEF-vdW": -1.25}, {"member": "R = undec-10-enyl", "note": "Protons moved as it relaxed. In each cell the molecules have given none to the face, where by the equation they give 1. The values are of the relaxed structure.", "rev-vdW-DF2": -1.26, "r²SCAN+rVV10": -1.28, "optB88-vdW": -1.26, "BEEF-vdW": -1.25}, {"member": "R = undecyl", "note": "Protons moved as it relaxed. In each cell the molecules have given none to the face, where by the equation they give 1. The values are of the relaxed structure.", "rev-vdW-DF2": -1.28, "r²SCAN+rVV10": -1.31, "optB88-vdW": -1.29, "BEEF-vdW": -1.28}, {"member": "R = biphenyl-4-yl", "note": "Protons moved as it relaxed. In each cell the molecules have given none to the face, where by the equation they give 1. The values are of the relaxed structure.", "rev-vdW-DF2": -1.56, "r²SCAN+rVV10": -1.57, "optB88-vdW": -1.57, "BEEF-vdW": -1.54}, {"member": "R = dodecyl", "note": "Protons moved as it relaxed. In each cell the molecules have given none to the face, where by the equation they give 1. The values are of the relaxed structure.", "rev-vdW-DF2": -1.28, "r²SCAN+rVV10": -1.3, "optB88-vdW": -1.28, "BEEF-vdW": -1.27}, {"member": "R = octadecyl", "note": "Protons moved as it relaxed. In each cell the molecules have given none to the face, where by the equation they give 1. The values are of the relaxed structure.", "rev-vdW-DF2": -1.29, "r²SCAN+rVV10": -1.31, "optB88-vdW": -1.29, "BEEF-vdW": -1.28}], "agreement": {"margin": 0.3, "all methods": {"on_each_member's_sign": {"agree": 15, "disagree": 0}, "on_each_pair's_order": {"agree": 39, "disagree": 0, "too_close_to_tell": 66}}, "r²SCAN+rVV10 against rev-vdW-DF2": {"on_each_member's_sign": {"agree": 15, "disagree": 0}, "on_each_pair's_order": {"agree": 39, "disagree": 0, "too_close_to_tell": 66}, "mean_difference": -0.0207, "mean_absolute_difference_as_percent_of_the_mean_size": 1.6, "mean_absolute_difference_in_changes_between_members_as_percent_of_their_mean_size": null}, "optB88-vdW against rev-vdW-DF2": {"on_each_member's_sign": {"agree": 15, "disagree": 0}, "on_each_pair's_order": {"agree": 39, "disagree": 0, "too_close_to_tell": 66}, "mean_difference": -0.004, "mean_absolute_difference_as_percent_of_the_mean_size": 0.3, "mean_absolute_difference_in_changes_between_members_as_percent_of_their_mean_size": null}, "BEEF-vdW against rev-vdW-DF2": {"on_each_member's_sign": {"agree": 15, "disagree": 0}, "on_each_pair's_order": {"agree": 39, "disagree": 0, "too_close_to_tell": 66}, "mean_difference": 0.00867, "mean_absolute_difference_as_percent_of_the_mean_size": 0.7, "mean_absolute_difference_in_changes_between_members_as_percent_of_their_mean_size": null}}}]}